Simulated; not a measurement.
{"series": "Local modes of F_i–F_i(0) across hosts", "what_changes": "the host", "about": "These values are gathered from the members' own records, and the series may have further members that aren't given here. A pair of members is compared in the methods that have both. The methods disagree on it if two put it in opposite orders, each by more than any stated margin, and it's otherwise too close to tell if one is within that margin. Signs are counted likewise. A percentage is null where the mean size is within the margin. Agreement between methods doesn't show that they're right.", "quantities": [{"quantity": "the harmonic wavenumber of the highest local vibrational mode of the defect's light atoms and their neighbours, in cm⁻¹", "methods_and_checks": ["Plane-wave PAW DFT in VASP, by finite displacements, in cells of 64 to 224 sites. Each method relaxes the defect itself, on one fixed lattice. A mode counts as local only outside the host's phonon bands, so a defect with none may still vibrate faster than one whose mode lies in a gap between them. Another method's value is for the mode that is highest in r²SCAN, though it may not be that method's own highest. It's r²SCAN's value times their ratio, which may be from a smaller cell or fewer k-points. A small v is a vacancy. For modes of heavier atoms, r²SCAN passed a check against 45 measured lines in semiconductors, with none in an oxide. It found no mode for one. Its harmonic values of the rest were 2.0% off on average and 9% at worst, and its changes between defects in one host were 8% off, with the right sign in 269 of the 270 that were over 3%. HSE06 was about 2% off, and PBEsol and RPBE 3 to 4% too low."], "members": [{"member": "4H-SiC", "note": "In r²SCAN it lies in the gap between the host's phonon bands, from 627 to 740 cm⁻¹. The light atom with the largest share is F (29%), which is nearest to C at 1.57 Å and Si at 1.67 Å.", "r²SCAN": 704.0, "HSE06": 711.0, "PBEsol": 679.0, "RPBE": 677.0}, {"member": "germanium", "note": "In r²SCAN it lies 47% above the host's phonon bands. The light atom with the largest share is F (49%), which is nearest to Ge at 1.96 Å and Ge at 2.11 Å.", "r²SCAN": 435.0, "HSE06": 436.0, "PBEsol": 407.0, "RPBE": 396.0}, {"member": "silicon", "note": "In r²SCAN it lies 17% above the host's phonon bands. The light atom with the largest share is F (22%), which is nearest to Si at 1.72 Å and Si at 2.14 Å.", "r²SCAN": 607.0, "HSE06": 616.0, "PBEsol": 572.0, "RPBE": 577.0}], "agreement": {"margin": 10.0, "all methods": {"on_each_member's_sign": {"agree": 3, "disagree": 0}, "on_each_pair's_order": {"agree": 3, "disagree": 0}}, "HSE06 against r²SCAN": {"on_each_member's_sign": {"agree": 3, "disagree": 0}, "on_each_pair's_order": {"agree": 3, "disagree": 0}, "mean_difference": 5.67, "mean_absolute_difference_as_percent_of_the_mean_size": 1.0, "mean_absolute_difference_in_changes_between_members_as_percent_of_their_mean_size": 3.0}, "PBEsol against r²SCAN": {"on_each_member's_sign": {"agree": 3, "disagree": 0}, "on_each_pair's_order": {"agree": 3, "disagree": 0}, "mean_difference": -29.3, "mean_absolute_difference_as_percent_of_the_mean_size": 5.0, "mean_absolute_difference_in_changes_between_members_as_percent_of_their_mean_size": 3.7}, "RPBE against r²SCAN": {"on_each_member's_sign": {"agree": 3, "disagree": 0}, "on_each_pair's_order": {"agree": 3, "disagree": 0}, "mean_difference": -32.0, "mean_absolute_difference_as_percent_of_the_mean_size": 5.5, "mean_absolute_difference_in_changes_between_members_as_percent_of_their_mean_size": 4.5}}}]}